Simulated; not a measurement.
{"material": "P-3m1 MgAl₂C₂(0001) on F-43m ZnTe(110)", "family": "junctions of semiconductors and insulators", "design": {"substrate": "ZnTe", "film": "MgAl2C2", "fit": 1}, "method": "One abrupt interface between two stoichiometric slabs in vacuum, at 0 K, with the film strained to the substrate. Indices are on the axes of each space group's standard setting. Each crystal was relaxed beforehand in r²SCAN+rVV10 in VASP. The learned potential PET-MAD ranked its faces and endings, and with D3 chose the arrangement, and but for magnetic metals and some other magnets set the film's thinning and inner displacements and each slab's far face, which DFT holds as they are. r²SCAN+rVV10 in our DFT code (PAW, 480 eV, dipole correction) relaxed up to 6 Å on each side of the interface, and the same atoms of each slab alone, for up to three pairs of endings. The values are those of the pair with the highest work of separation less the cost of its two cuts, which is the potential's less what the bare slabs gain in DFT. Band edges are those of the unstrained bulk crystals in HSE06, plus any spin–orbit shift from r²SCAN in VASP, lined up by the atoms' potentials in each slab's middle, and followed to the interface along any field there.", "check_against_measurements": {"summary": "The valence offsets were compared with published measurements on 103 pairs, whatever face was measured, and the conduction offsets on 40, many of them derived from measured gaps. They were 0.91 and 0.93 eV off (root mean square). Half of the valence offsets were within 0.38 eV, but 19 missed by over 1 eV, and the worst by 3.9 eV. Sorted afterwards, those with a face that is said to be made neutral by a partly filled plane, or with a warning of a field, did no better than predicting no change, and those with a gap of over 6 eV were about 1.2 eV off. The work and the dipole are unchecked. About a fifth of the library was added after this comparison: most of its magnets, ordered alloys and semimetals, every crystal of over 24 atoms, and those with Pr, Nd or a noble gas.", "properties": {"valence offset": {"bar": "missed, with a mean error in a change of 0.92 eV, against a bar of 0.35 and 1.76 for predicting no change", "least_change_taken_as_resolved": "0.95 eV"}, "conduction offset": {"bar": "missed, with a mean error in a change of 0.70 eV, against a bar of 0.35 and 1.42 for predicting no change", "least_change_taken_as_resolved": "0.95 eV"}}}, "known_limit": "Our DFT code often warns that a k-mesh, which is shifted off Γ, lacks the crystal's symmetry. For 107 bulk crystals with that warning, the HSE06 gaps were within 0.1 eV of VASP's. Its effect on the slabs is untested.", "warnings": ["Nothing tests how far the two crystals would react in time, or whether this interface could be grown. Other faces, endings or oxygen contents can give very different values."], "substrate": {"formula": "ZnTe", "space_group": "F-43m", "lattice_lengths_A": [6.085, 6.085, 6.085], "face": "(110)", "cells_in_the_ending": 1, "outer_planes_before_relaxing": "ZnTe, ZnTe at 2.2 Å", "on_the_relaxed_bare_face": "each element's outermost atom lies at a depth of 0.0 Å for Te and 0.7 Å for Zn", "hse06_gap_eV": 2.03, "r2scan_rvv10_gap_without_spin_orbit_coupling_eV": 1.83, "spin_orbit_coupling_included": true, "bare_ionisation_energy_eV": 5.37, "bare_electron_affinity_eV": 3.34}, "film": {"formula": "MgAl2C2", "space_group": "P-3m1", "lattice_lengths_A": [3.366, 3.366, 5.76], "face": "(0001)", "cells_in_the_ending": 1, "outer_planes_before_relaxing": "Al, C at 0.5 Å, Mg at 2.0 Å", "on_the_relaxed_bare_face": "each element's outermost atom lies at a depth of 0.0 Å for Al, 0.4 Å for C and 2.0 Å for Mg", "note": "The lattice lengths are the unstrained crystal's, and the bare levels the strained film's.", "hse06_gap_eV": 2.53, "r2scan_rvv10_gap_without_spin_orbit_coupling_eV": 2.13, "spin_orbit_coupling_included": false, "bare_ionisation_energy_eV": 4.26, "bare_electron_affinity_eV": 1.73}, "fit": "8 cells of MgAl₂C₂(0001) on 3 of ZnTe(110), with [1-100] along [001], in 78.6 Å² and 214 atoms; the film is strained by +4.4% and −4.1% in the plane and +0.2% along its normal", "values": {"valence_offset_eV": 0.25, "conduction_offset_eV": 0.74, "work_of_separation_J_per_m2": 0.55, "shortest_distance_across_A": 2.12, "interface_dipole_eV": -0.87, "alignment": "staggered (type II), with the lower conduction edge in ZnTe and the higher valence edge in MgAl₂C₂"}, "standard_errors": {}, "definitions": {"valence_offset_eV": "The film's valence edge less the substrate's.", "conduction_offset_eV": "The film's conduction edge less the substrate's.", "work_of_separation_J_per_m2": "The energy to part the interface into two relaxed slabs, with the film still strained.", "shortest_distance_across_A": "The shortest distance between an atom of the substrate and one of the film.", "interface_dipole_eV": "How far joining raises the film's levels against the substrate's, from where a common vacuum level puts them."}, "search": ["the learned potential PET-MAD, with D3's dispersion, relaxed 32 placings, and has a work of separation of 0.61 J/m² for this one", "ZnTe ends, before relaxing and in one cell of its face, in ZnTe, ZnTe at 2.2 Å", "MgAl₂C₂ ends, before relaxing and in one cell of its face, in Al, C at 0.5 Å, Mg at 2.0 Å"], "other_endings": [], "bonding": "shortest distance across 2.12 Å (C–Zn, the film's atom first); contacts within 1.17 times their covalent radii and 0.7 Å of both atoms' shortest: C–Zn 2.5 per nm² at 2.12 Å, Al–Te 2.5 per nm² at 2.71 Å, Al–Zn 2.5 per nm² at 2.81–2.82 Å", "structure": {"cell_A": [[0.0, 6.085, 0.0], [-12.909, 0.0, 0.0], [0.0, 0.0, 56.0]], "symbols": "Zn Te Zn Te Zn Te Zn Te Zn Te Zn Te Zn Te Zn Te Zn Te Zn Te Zn Te Zn Te Zn Te Zn Te Zn Te Zn Te Zn Te Zn Te Zn Te Zn Te Zn Te Zn Te Zn Te Zn Te Zn Te Zn Te Zn Te Al C Mg C Al Al C Mg C Al Al C Mg C Al Al C Mg C Al Al C Mg C Al Al C Mg C Al Al C Mg C Al Al C Mg C Al Al C Mg C Al Al C Mg C Al Al C Mg C Al Al C Mg C Al Al C Mg C Al Al C Mg C Al Al C Mg C Al Al C Mg C Al Al C Mg C Al Al C Mg C Al Al C Mg C Al Al C Mg C Al Al C Mg C Al Al C Mg C Al Al C Mg C Al Al C Mg C Al Al C Mg C Al Al C Mg C Al Al C Mg C Al Al C Mg C Al Al C Mg C Al Al C Mg C Al Al C Mg C Al Al C Mg C Al", "substrate_atoms": 54, "positions_from_the_learned_potential_A": [[-8.61, 5.62, 8.09], [-6.46, 4.4, 7.36], [-6.46, 3.06, 9.62], [-8.61, 1.53, 9.73], [-8.61, 6.07, 11.87], [-6.45, 4.55, 11.83], [-6.45, 3.04, 13.99], [-8.61, 1.52, 13.99], [-8.61, 0.0, 16.15], [-6.45, 4.56, 16.15], [-6.45, 3.04, 18.3], [-8.61, 1.52, 18.3], [-8.6, 0.02, 20.47], [-6.45, 4.58, 20.42], [-6.45, 2.93, 22.41], [-8.57, 1.45, 22.74], [-8.4, 0.09, 25.11], [-6.45, 4.37, 24.6], [-4.31, 5.62, 8.09], [-2.15, 4.4, 7.36], [-2.15, 3.06, 9.62], [-4.31, 1.53, 9.73], [-4.3, 6.07, 11.87], [-2.15, 4.55, 11.83], [-2.15, 3.04, 13.99], [-4.3, 1.52, 13.99], [-4.3, 0.0, 16.15], [-2.15, 4.56, 16.15], [-2.15, 3.04, 18.3], [-4.3, 1.52, 18.3], [-4.31, 0.02, 20.47], [-2.18, 4.59, 20.43], [-2.27, 3.04, 22.54], [-4.33, 1.45, 22.74], [-4.51, 0.09, 25.11], [-2.2, 4.71, 24.57], [-0.01, 5.62, 8.09], [-10.76, 4.4, 7.36], [-10.76, 3.06, 9.62], [-0.0, 1.53, 9.73], [-12.91, 6.07, 11.87], [-10.76, 4.55, 11.83], [-10.76, 3.04, 13.99], [0.0, 1.52, 13.99], [0.0, 0.0, 16.15], [-10.76, 4.56, 16.15], [-10.76, 3.04, 18.3], [0.0, 1.52, 18.3], [-12.91, 6.08, 20.41], [-10.73, 4.59, 20.43], [-10.63, 3.04, 22.53], [-12.9, 1.73, 22.43], [-0.0, 5.92, 24.09], [-10.72, 4.71, 24.57], [-1.62, 0.9, 48.64], [-0.01, 1.95, 48.21], [-0.01, 5.84, 46.62], [-1.62, 0.58, 45.04], [-0.01, 1.65, 44.59], [-1.62, 0.57, 42.86], [-0.01, 1.63, 42.4], [-0.01, 5.65, 40.84], [-1.62, 0.53, 39.27], [-0.01, 1.6, 38.81], [-1.62, 0.57, 37.09], [-0.01, 1.63, 36.63], [-0.01, 5.65, 35.06], [-1.62, 0.53, 33.5], [-0.01, 1.6, 33.04], [-1.62, 0.52, 31.29], [-0.01, 1.6, 30.9], [-0.01, 5.37, 29.22], [-1.61, 0.24, 27.79], [-0.0, 1.29, 27.36], [-4.85, 0.9, 48.64], [-3.24, 1.95, 48.21], [-3.24, 5.84, 46.62], [-4.85, 0.58, 45.04], [-3.24, 1.65, 44.59], [-4.85, 0.57, 42.86], [-3.24, 1.63, 42.4], [-3.24, 5.65, 40.84], [-4.85, 0.53, 39.27], [-3.24, 1.6, 38.81], [-4.85, 0.57, 37.09], [-3.24, 1.63, 36.63], [-3.24, 5.65, 35.06], [-4.85, 0.53, 33.5], [-3.24, 1.6, 33.04], [-4.84, 0.52, 31.28], [-3.24, 1.6, 30.87], [-3.15, 5.32, 29.21], [-4.82, 0.24, 27.23], [-3.16, 1.33, 27.31], [-3.24, 3.94, 48.64], [-1.62, 4.99, 48.21], [-1.62, 2.8, 46.62], [-3.24, 3.62, 45.04], [-1.62, 4.69, 44.59], [-3.24, 3.61, 42.86], [-1.62, 4.68, 42.4], [-1.62, 2.6, 40.84], [-3.24, 3.58, 39.27], [-1.62, 4.64, 38.81], [-3.24, 3.61, 37.09], [-1.62, 4.68, 36.63], [-1.62, 2.6, 35.06], [-3.24, 3.58, 33.5], [-1.62, 4.64, 33.04], [-3.22, 3.56, 31.33], [-1.62, 4.63, 30.87], [-1.61, 2.44, 29.31], [-3.26, 3.29, 27.77], [-1.62, 4.29, 27.15], [-8.08, 0.9, 48.64], [-6.46, 1.95, 48.21], [-6.46, 5.84, 46.62], [-8.08, 0.58, 45.04], [-6.46, 1.65, 44.59], [-8.08, 0.57, 42.86], [-6.46, 1.63, 42.4], [-6.46, 5.65, 40.84], [-8.08, 0.53, 39.27], [-6.46, 1.6, 38.81], [-8.08, 0.57, 37.09], [-6.46, 1.63, 36.63], [-6.46, 5.65, 35.06], [-8.08, 0.53, 33.5], [-6.46, 1.6, 33.04], [-8.08, 0.52, 31.28], [-6.46, 1.58, 30.86], [-6.46, 5.27, 29.24], [-8.1, 0.24, 27.23], [-6.46, 1.36, 27.23], [-6.47, 3.94, 48.64], [-4.85, 4.99, 48.21], [-4.85, 2.8, 46.62], [-6.46, 3.62, 45.04], [-4.85, 4.69, 44.59], [-6.46, 3.61, 42.86], [-4.85, 4.68, 42.4], [-4.85, 2.6, 40.84], [-6.46, 3.58, 39.27], [-4.85, 4.64, 38.81], [-6.46, 3.61, 37.09], [-4.85, 4.68, 36.63], [-4.85, 2.6, 35.06], [-6.46, 3.58, 33.5], [-4.85, 4.64, 33.04], [-6.46, 3.56, 31.33], [-4.85, 4.62, 30.83], [-4.83, 2.57, 29.35], [-6.46, 3.28, 27.9], [-4.89, 4.21, 27.11], [-11.31, 0.9, 48.64], [-9.69, 1.95, 48.21], [-9.69, 5.84, 46.62], [-11.3, 0.58, 45.04], [-9.69, 1.65, 44.59], [-11.3, 0.57, 42.86], [-9.69, 1.63, 42.4], [-9.69, 5.65, 40.84], [-11.3, 0.53, 39.27], [-9.69, 1.6, 38.81], [-11.3, 0.57, 37.09], [-9.69, 1.63, 36.63], [-9.69, 5.65, 35.06], [-11.3, 0.53, 33.5], [-9.69, 1.6, 33.04], [-11.31, 0.52, 31.29], [-9.69, 1.6, 30.87], [-9.78, 5.33, 29.21], [-11.3, 0.23, 27.79], [-9.75, 1.33, 27.31], [-9.69, 3.94, 48.64], [-8.08, 4.99, 48.21], [-8.08, 2.8, 46.62], [-9.69, 3.62, 45.04], [-8.08, 4.69, 44.59], [-9.69, 3.61, 42.86], [-8.08, 4.68, 42.4], [-8.08, 2.6, 40.84], [-9.69, 3.58, 39.27], [-8.08, 4.64, 38.81], [-9.69, 3.61, 37.09], [-8.08, 4.68, 36.63], [-8.08, 2.6, 35.06], [-9.69, 3.58, 33.5], [-8.08, 4.64, 33.04], [-9.7, 3.56, 31.33], [-8.08, 4.62, 30.83], [-8.09, 2.56, 29.35], [-9.66, 3.29, 27.77], [-8.03, 4.21, 27.12], [-0.01, 3.94, 48.64], [-11.31, 4.99, 48.21], [-11.31, 2.8, 46.62], [-0.01, 3.62, 45.04], [-11.3, 4.69, 44.59], [-0.01, 3.61, 42.86], [-11.3, 4.68, 42.4], [-11.3, 2.6, 40.84], [-0.01, 3.58, 39.27], [-11.3, 4.64, 38.81], [-0.01, 3.61, 37.09], [-11.3, 4.68, 36.63], [-11.3, 2.6, 35.06], [-0.01, 3.58, 33.5], [-11.3, 4.64, 33.04], [-0.01, 3.56, 31.33], [-11.31, 4.63, 30.87], [-11.32, 2.44, 29.31], [-0.01, 3.28, 27.75], [-11.3, 4.29, 27.15]], "relaxed_positions_A": [[-8.61, 5.62, 8.09], [-6.46, 4.4, 7.36], [-6.46, 3.06, 9.62], [-8.61, 1.53, 9.73], [-8.61, 6.07, 11.87], [-6.45, 4.55, 11.83], [-6.45, 3.04, 13.99], [-8.61, 1.52, 13.99], [-8.61, 0.0, 16.15], [-6.45, 4.56, 16.15], [-6.45, 3.04, 18.3], [-8.61, 1.52, 18.3], [-8.61, 0.02, 20.49], [-6.45, 4.58, 20.39], [-6.46, 2.93, 22.39], [-8.57, 1.43, 22.74], [-8.38, 0.06, 25.12], [-6.46, 4.36, 24.55], [-4.31, 5.62, 8.09], [-2.15, 4.4, 7.36], [-2.15, 3.06, 9.62], [-4.31, 1.53, 9.73], [-4.3, 6.07, 11.87], [-2.15, 4.55, 11.83], [-2.15, 3.04, 13.99], [-4.3, 1.52, 13.99], [-4.3, 0.0, 16.15], [-2.15, 4.56, 16.15], [-2.15, 3.04, 18.3], [-4.3, 1.52, 18.3], [-4.3, 0.02, 20.49], [-2.17, 4.58, 20.42], [-2.3, 3.05, 22.56], [-4.34, 1.43, 22.74], [-4.54, 0.06, 25.12], [-2.2, 4.71, 24.57], [-0.01, 5.62, 8.09], [-10.76, 4.4, 7.36], [-10.76, 3.06, 9.62], [-0.0, 1.53, 9.73], [-12.91, 6.07, 11.87], [-10.76, 4.55, 11.83], [-10.76, 3.04, 13.99], [0.0, 1.52, 13.99], [0.0, 0.0, 16.15], [-10.76, 4.56, 16.15], [-10.76, 3.04, 18.3], [0.0, 1.52, 18.3], [-12.91, 6.08, 20.43], [-10.74, 4.58, 20.42], [-10.61, 3.05, 22.56], [-12.91, 1.74, 22.44], [-0.0, 5.89, 24.05], [-10.72, 4.71, 24.57], [-1.62, 0.91, 48.67], [-0.01, 1.96, 48.25], [-0.01, 5.85, 46.65], [-1.62, 0.59, 45.08], [-0.01, 1.66, 44.62], [-1.62, 0.58, 42.89], [-0.01, 1.64, 42.43], [-0.01, 5.66, 40.87], [-1.62, 0.54, 39.31], [-0.01, 1.61, 38.84], [-1.62, 0.58, 37.12], [-0.01, 1.64, 36.66], [-0.01, 5.66, 35.1], [-1.62, 0.54, 33.54], [-0.01, 1.61, 33.07], [-1.62, 0.53, 31.33], [-0.01, 1.62, 30.93], [-0.01, 5.37, 29.25], [-1.62, 0.23, 27.81], [-0.01, 1.29, 27.39], [-4.85, 0.91, 48.67], [-3.24, 1.96, 48.25], [-3.23, 5.85, 46.65], [-4.85, 0.59, 45.08], [-3.23, 1.66, 44.62], [-4.85, 0.58, 42.89], [-3.23, 1.64, 42.43], [-3.23, 5.66, 40.87], [-4.85, 0.54, 39.31], [-3.23, 1.61, 38.84], [-4.85, 0.58, 37.12], [-3.23, 1.64, 36.66], [-3.23, 5.66, 35.1], [-4.85, 0.54, 33.54], [-3.23, 1.61, 33.07], [-4.84, 0.53, 31.31], [-3.24, 1.61, 30.9], [-3.13, 5.32, 29.25], [-4.82, 0.24, 27.21], [-3.16, 1.33, 27.33], [-3.24, 3.95, 48.67], [-1.62, 5.0, 48.25], [-1.62, 2.81, 46.65], [-3.23, 3.63, 45.08], [-1.62, 4.7, 44.62], [-3.23, 3.62, 42.89], [-1.62, 4.68, 42.43], [-1.62, 2.61, 40.87], [-3.23, 3.59, 39.31], [-1.62, 4.65, 38.84], [-3.23, 3.62, 37.12], [-1.62, 4.68, 36.66], [-1.62, 2.61, 35.1], [-3.23, 3.59, 33.54], [-1.62, 4.65, 33.07], [-3.22, 3.57, 31.37], [-1.62, 4.64, 30.9], [-1.6, 2.44, 29.33], [-3.26, 3.29, 27.8], [-1.62, 4.28, 27.18], [-8.08, 0.91, 48.67], [-6.46, 1.96, 48.25], [-6.46, 5.85, 46.65], [-8.07, 0.59, 45.08], [-6.46, 1.66, 44.62], [-8.07, 0.58, 42.89], [-6.46, 1.64, 42.43], [-6.46, 5.66, 40.87], [-8.07, 0.54, 39.31], [-6.46, 1.61, 38.84], [-8.07, 0.58, 37.12], [-6.46, 1.64, 36.66], [-6.46, 5.66, 35.1], [-8.07, 0.54, 33.54], [-6.46, 1.61, 33.07], [-8.08, 0.53, 31.31], [-6.46, 1.6, 30.88], [-6.46, 5.28, 29.28], [-8.1, 0.24, 27.21], [-6.46, 1.38, 27.21], [-6.46, 3.95, 48.67], [-4.85, 5.0, 48.25], [-4.85, 2.81, 46.65], [-6.46, 3.63, 45.08], [-4.85, 4.7, 44.62], [-6.46, 3.62, 42.89], [-4.85, 4.68, 42.43], [-4.85, 2.61, 40.87], [-6.46, 3.59, 39.31], [-4.85, 4.65, 38.84], [-6.46, 3.62, 37.12], [-4.85, 4.68, 36.66], [-4.85, 2.61, 35.1], [-6.46, 3.59, 33.54], [-4.85, 4.65, 33.07], [-6.46, 3.57, 31.37], [-4.84, 4.64, 30.85], [-4.83, 2.57, 29.38], [-6.46, 3.29, 27.91], [-4.88, 4.21, 27.14], [-11.3, 0.91, 48.67], [-9.69, 1.96, 48.25], [-9.69, 5.85, 46.65], [-11.3, 0.59, 45.08], [-9.69, 1.66, 44.62], [-11.3, 0.58, 42.89], [-9.69, 1.64, 42.43], [-9.69, 5.66, 40.87], [-11.3, 0.54, 39.31], [-9.69, 1.61, 38.84], [-11.3, 0.58, 37.12], [-9.69, 1.64, 36.66], [-9.69, 5.66, 35.1], [-11.3, 0.54, 33.54], [-9.69, 1.61, 33.07], [-11.31, 0.53, 31.33], [-9.68, 1.61, 30.9], [-9.79, 5.33, 29.25], [-11.3, 0.23, 27.81], [-9.76, 1.33, 27.33], [-9.69, 3.95, 48.67], [-8.08, 5.0, 48.25], [-8.08, 2.81, 46.65], [-9.69, 3.63, 45.08], [-8.07, 4.7, 44.62], [-9.69, 3.62, 42.89], [-8.07, 4.68, 42.43], [-8.07, 2.61, 40.87], [-9.69, 3.59, 39.31], [-8.07, 4.65, 38.84], [-9.69, 3.62, 37.12], [-8.07, 4.68, 36.66], [-8.07, 2.61, 35.1], [-9.69, 3.59, 33.54], [-8.07, 4.65, 33.07], [-9.7, 3.57, 31.37], [-8.08, 4.64, 30.85], [-8.09, 2.57, 29.38], [-9.66, 3.29, 27.81], [-8.04, 4.21, 27.14], [-0.01, 3.95, 48.67], [-11.3, 5.0, 48.25], [-11.3, 2.81, 46.65], [-0.01, 3.63, 45.08], [-11.3, 4.7, 44.62], [-0.01, 3.62, 42.89], [-11.3, 4.68, 42.43], [-11.3, 2.61, 40.87], [-0.01, 3.59, 39.31], [-11.3, 4.65, 38.84], [-0.01, 3.62, 37.12], [-11.3, 4.68, 36.66], [-11.3, 2.61, 35.1], [-0.01, 3.59, 33.54], [-11.3, 4.65, 33.07], [-0.01, 3.57, 31.36], [-11.3, 4.64, 30.9], [-11.32, 2.44, 29.33], [-0.01, 3.27, 27.78], [-11.3, 4.28, 27.18]], "largest_force_eV_per_A": 0.024}, "run_times": ["structure search with the learned potential PET-MAD and D3 (214 atoms): 430 s on 16 vCPUs (AMD EPYC).", "r²SCAN+rVV10 potentials and edges of a bulk crystal in our DFT code, 2 runs (2 to 5 atoms): 4 s each on 16 vCPUs (AMD EPYC).", "HSE06 band edges of a bulk crystal in our DFT code, 2 runs (2 to 5 atoms): 6 to 26 s each on 16 vCPUs (AMD EPYC, Intel Xeon).", "r²SCAN+rVV10 relaxation of a slab in our DFT code, 3 runs (54 to 214 atoms): 46 to 943 s each on 16 vCPUs (Intel Xeon).", "r²SCAN+rVV10 single point of a slab in our DFT code, 3 runs (54 to 214 atoms): 64 to 315 s each on 16 vCPUs (Intel Xeon)."]}